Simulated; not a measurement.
{"film": "amorphous InGaZnO₄", "defect": "one added F", "series": "Added F atoms in amorphous InGaZnO₄, from site to site", "method": "Plane-wave PAW DFT in our DFT code, at the one k-point (¼, ¼, ¼) and at the film's own fixed lattice. r²SCAN found the structures, with the middle of a smooth cutoff at 330 eV in the searches and then at 540 eV. HSE06, DD-PBE0 and HISS are single points at those structures, at 510 eV. DD-PBE0 has 1/ε∞ = 0.276 of exact exchange, by the film's calculated ε∞, and HISS is a double range-separated hybrid. An even number of electrons was relaxed without spin, and then tested for a lower magnetic state in r²SCAN, but not in the hybrids. \"HSE06, relaxed\" is no single point, but has each structure converged again in HSE06. At each charge DFT relaxed starting structures about the site. Where a first round of those gave a form of the wanted sort, with an even number of electrons, a learned potential proposed more. The lowest form of that sort was taken, which needn't be the lowest in the cell. Where hops were searched, it then settled, step by step, into any lower minimum that it reaches with its charge kept, either over less than 0.2 eV or, if that minimum is no hop away, by a way no higher than its lowest hop. The film wasn't annealed about it. Only the ion F⁻ was searched, between the film's atoms or in the place of an O that it pushes out. The first starts lay within about 3.5 Å of the chosen O, and were followed wherever they relaxed to. A hop moves the defect by over 1.5 Å, or changes which anions are bonded to each other. It keeps its charge all the way, and in r²SCAN has a barrier back of at least 0.15 eV. Ways on which the charge leaves for a band weren't aimed at, and don't count. A move of under 2.5 Å counts only if the ion both loses a metal and gains one. Changing places with an O was hardly searched. A hop may only cross the void that it's in, and leaving that can take several times as much, so the lowest doesn't show how mobile it is. A hop's barrier is r²SCAN's highest saddle over the start, with no zero-point energy or correction for images. Where it has several, those within 0.1 eV of that one were tested too, and some lower ones, as where its prefactor is large. Its rate adds the waiting time over any of them that lengthens the wait by a quarter or more in some method. An untested one may still be the slowest. A rate is along that one way, and counts no time in any minimum but the start. A hop's end may fall further. A single hop may be undone, so these aren't the activation energies of diffusion. Climbing-image nudged elastic bands (NEBs) ran towards the likeliest neighbouring minima. A saddle was sought at each hump, and any that converged was relaxed down both sides, until saddles, or NEBs with no hump, joined the two ends, or a few rounds had run. The lowest hops found are given, with each sort of end in turn. Rates are from harmonic transition-state theory with quantum modes and no thermal expansion, times Skodje and Truhlar's tunnelling factor for a parabolic barrier. A prefactor is one saddle's rate divided by exp(−barrier/kT), so it includes the zero-point energy, which the barrier leaves out. Every method's rate has r²SCAN's prefactor, in which any other mode within 15 cm⁻¹ of zero counts as 15. The modes are the whole cell's, at the lower cutoff. Structures and charges are r²SCAN's. A way that was still unjoined after a few rounds of NEBs was dropped, unless those put it under every joined hop, in which case more were run. In, Ga and Zn count as bonded to O, F or N within 2.65, 2.35 and 2.5 Å, and to Cl within 0.35 more. Two anions are bonded within 2.1 Å, or 2.3 with Cl. A metal's count of O leaves out an added O₂. Its bond to O is broken or made if it passes that length by 0.15 Å on both sides.", "film's_making": "The film is modelled by 8 cubic, periodic and stoichiometric cells of 168 atoms, with no surface and no hydrogen of their own. A learned potential cooled each from a melt, at 10 K/ps from 1,900 to 700 K, at no pressure. r²SCAN relaxed the cells to zero pressure, though a cube keeps a shear stress of about 1 GPa, and aged them: it put a vacancy (neutral, and +2) or a proton at each O, or a hydride beside each metal atom, relaxed, undid that and relaxed again, and kept any form that was over 0.04 eV lower with no O–O or metal–metal bond. A wider search can still find lower ones. A sputtered or ALD film isn't made so, and its structure may differ.", "known_errors": "At 14 sites of seven such defects in two compositions, r²SCAN's search was repeated with about twice the starts and paths. Two, of F and Cl in an O's place, found lower starts and hadn't ended. Of the others' 14 lowest barriers, eight stayed within 0.05 eV, and six fell, by 3 to 23%, so a lower hop is often missed. Converged again in cells four times as large, in r²SCAN at the lower cutoff, 13 barriers moved by 0.06 eV (root mean square; 4% of their mean), and one of them by about 20%. Another, which moves 26 atoms, didn't converge there. At the same structures, 94 r²SCAN barriers, none of them O₂'s, differed in VASP by 0.05 eV (root mean square; 4% of their mean), and the oxide ion's by 9%. Against the RPA at the same structures, 131 barriers of F, Cl, N₂ and the oxide ion differed by 8% in r²SCAN, 4% in HSE06, 5% in DD-PBE0 and 14% in HISS (root mean squares, over their mean of 1.3 eV). These defects' prefactors weren't tested, and nor was the harmonic approximation.", "lab_check": "We know of no measured barrier or rate that is surely this defect's, so these values are unchecked.", "cell": {"atoms": "In24 Ga24 Zn24 O96", "side_Å": 12.93, "film's_density_g/cm³": 5.84}, "site": "cell 2, site 83, an O that was chosen at random, apart from its cell's others", "charges": [{"charge": "−1", "start": {"it_is": "a fluoride ion", "its_anions": [{"atom": "F", "its_metals_(and_how_many_O_each_has)": "Zn at 2.16 Å (3 O), In at 2.24 Å (5 O)", "Bader_charge_e": -0.82}]}, "search": "21 relaxations at neighbouring places, 35 NEBs and 29 saddles, some of which may be the same", "hops": [{"hop": "F moves to another place", "its_move_Å": 3.35, "its_metals": {"kept": "none", "lost": "InZn", "gained": "In2Zn"}, "saddles_on_the_way": 2, "film's_change": {"furthest_move": "F by 3.35 Å", "move_over_0.5_Å": "1 F, 3 O, 3 Zn and 1 In", "bonds_broken": "1 In–O, 2 Ga–O and 2 Zn–O", "bonds_made": "3 Ga–O and 4 Zn–O"}, "saddle": {"its_unstable_mode_moves_most": "F", "its_anions": [{"atom": "F", "its_metals_(and_how_many_O_each_has)": "Zn at 1.92 Å (4 O), Zn at 2.09 Å (4 O), In at 2.12 Å (5 O)", "Bader_charge_e": -0.78}], "atoms_within_3.5_Å_of_the_moving_F_xyz": "F 0.00 0.00 0.00; Zn 0.50 0.34 -1.83; Zn -1.39 0.63 1.43; In 1.35 -1.44 0.76; O -0.04 -0.72 2.42; O 2.31 -0.28 -0.98; O -2.50 -0.66 0.27; O -1.45 0.77 -2.17; O -0.67 2.33 1.87; Ga -2.95 0.52 -1.05; O -0.02 -3.15 1.00; O -0.23 3.15 -1.21; In -2.07 -2.70 -0.09; O 0.71 -1.13 -3.17", "imaginary_wavenumber_cm⁻¹": 65}, "end": {"it_is": "a fluoride ion", "its_anions": [{"atom": "F", "its_metals_(and_how_many_O_each_has)": "Zn at 2.02 Å (4 O), In at 2.11 Å (5 O), In at 2.25 Å (5 O)", "Bader_charge_e": -0.8}]}, "end_over_the_start_eV": {"r²SCAN": 1.21, "HSE06": 1.33, "DD-PBE0": 1.35, "HISS": 1.47, "HSE06, relaxed": 1.34}, "barrier_eV": {"r²SCAN": 1.51, "HSE06": 1.57, "DD-PBE0": 1.59, "HISS": 1.72, "HSE06, relaxed": 1.58}, "barrier's_range_across_methods": {"eV": 0.21, "percent_of_their_mean": 13}, "zero-point_change_eV": -0.01, "other_saddles_that_slow_it": [{"over_r²SCAN's_highest_eV": {"r²SCAN": -0.04, "HSE06": -0.02, "DD-PBE0": 0.0, "HISS": 0.04}, "imaginary_wavenumber_cm⁻¹": 60, "zero-point_change_eV": -0.03, "prefactor_THz": {"100 °C": 3.5, "250 °C": 3.0, "400 °C": 2.8}}], "rates": {"100 °C": {"prefactor_THz": 0.45, "log10_of_the_rate_per_second": {"r²SCAN": -8.8, "HSE06": -9.6, "DD-PBE0": -9.8, "HISS": -11.7, "HSE06, relaxed": -9.7}, "range_in_decades": 2.9}, "250 °C": {"prefactor_THz": 0.41, "log10_of_the_rate_per_second": {"r²SCAN": -3.0, "HSE06": -3.6, "DD-PBE0": -3.7, "HISS": -5.1, "HSE06, relaxed": -3.7}, "range_in_decades": 2.1}, "400 °C": {"prefactor_THz": 0.4, "log10_of_the_rate_per_second": {"r²SCAN": 0.3, "HSE06": -0.2, "DD-PBE0": -0.3, "HISS": -1.4, "HSE06, relaxed": -0.3}, "range_in_decades": 1.6}}, "notes": ["Its rates count the other saddle given too, while the barrier and the prefactor beside them are those of r²SCAN's highest alone. A height over it is from single points at both saddles, as the search left them, with spin tested only at a narrow gap. Relaxed HSE06 takes HSE06's."]}, {"hop": "F moves to another place", "its_move_Å": 3.68, "its_metals": {"kept": "In", "lost": "Zn", "gained": "Ga"}, "saddles_on_the_way": 3, "film's_change": {"furthest_move": "F by 3.68 Å", "move_over_0.5_Å": "1 F, 4 O, 1 Ga, 1 In and 2 Zn", "bonds_broken": "2 In–O, 3 Ga–O and 2 Zn–O", "bonds_made": "1 In–O, 2 Ga–O and 6 Zn–O"}, "saddle": {"its_unstable_mode_moves_most": "F", "its_anions": [{"atom": "F", "its_metals_(and_how_many_O_each_has)": "In at 2.07 Å (4 O), Ga at 2.07 Å (4 O), In at 2.57 Å (5 O)", "Bader_charge_e": -0.79}], "atoms_within_3.5_Å_of_the_moving_F_xyz": "F 0.00 0.00 0.00; In -1.76 -0.55 0.95; Ga -0.32 -1.02 -1.78; O 2.01 1.24 -0.07; O -1.54 -1.83 -0.66; In 2.46 -0.71 0.11; O -0.41 0.63 -2.57; O 1.55 -1.43 -1.85; O -0.69 0.08 2.78; Zn 0.99 2.07 -1.78; O 1.84 -1.27 2.01; Ga 1.13 0.00 3.14", "imaginary_wavenumber_cm⁻¹": 74}, "end": {"it_is": "a fluoride ion", "its_anions": [{"atom": "F", "its_metals_(and_how_many_O_each_has)": "Ga at 1.99 Å (5 O), In at 2.20 Å (4 O)", "Bader_charge_e": -0.82}]}, "end_over_the_start_eV": {"r²SCAN": 0.61, "HSE06": 0.7, "DD-PBE0": 0.7, "HISS": 0.76}, "barrier_eV": {"r²SCAN": 1.53, "HSE06": 1.63, "DD-PBE0": 1.64, "HISS": 1.75, "HSE06, relaxed": 1.59}, "barrier's_range_across_methods": {"eV": 0.21, "percent_of_their_mean": 13}, "zero-point_change_eV": -0.05, "rates": {"100 °C": {"prefactor_THz": 75.0, "log10_of_the_rate_per_second": {"r²SCAN": -6.8, "HSE06": -8.1, "DD-PBE0": -8.3, "HISS": -9.7, "HSE06, relaxed": -7.6}, "range_in_decades": 2.9}, "250 °C": {"prefactor_THz": 66.0, "log10_of_the_rate_per_second": {"r²SCAN": -0.9, "HSE06": -1.8, "DD-PBE0": -2.0, "HISS": -3.0, "HSE06, relaxed": -1.5}, "range_in_decades": 2.1}, "400 °C": {"prefactor_THz": 63.0, "log10_of_the_rate_per_second": {"r²SCAN": 2.3, "HSE06": 1.6, "DD-PBE0": 1.5, "HISS": 0.7, "HSE06, relaxed": 1.9}, "range_in_decades": 1.6}}, "notes": ["At the end, relaxing in HSE06 led to another structure, with a move of 0.6 Å, so that has no value."]}], "barriers_of_the_other_hops_that_were_found,_in_r²SCAN_at_the_lower_cutoff_eV": [1.53, 1.56, 1.58, 2.27, 2.31, 2.54]}], "note_on_the_runs": "A run of rough relaxations has up to four, with the time of all and the steps of the longest.", "run_times": ["rough r²SCAN relaxations of a search, in our DFT code, 6 runs (169 atoms): 151 to 789 s each on 4 vCPUs (AMD EPYC, Intel Xeon).", "rough r²SCAN bands, with their saddles and descents, in our DFT code, 35 runs (169 atoms): 191 to 6,868 s each on 4 vCPUs (AMD EPYC, Intel Xeon).", "r²SCAN saddle search and single point, in our DFT code, 2 runs (169 atoms): 252 to 708 s each on 8 vCPUs (AMD EPYC, Intel Xeon).", "single points in HSE06, DD-PBE0, HISS, with the search for lower states, in our DFT code, 4 runs (169 atoms): 40 to 50 s each on one H100.", "HSE06 saddle search and single point, in our DFT code, 2 runs (169 atoms): 29 to 42 s each on one H100.", "r²SCAN relaxation and single point, in our DFT code, 2 runs (169 atoms): 205 to 210 s each on 8 vCPUs (AMD EPYC).", "HSE06 relaxation and single point, in our DFT code, 2 runs (169 atoms): 26 to 27 s each on one H100.", "the whole cell's rough r²SCAN force constants, by finite differences, in our DFT code, 4 runs (169 atoms): 205 to 235 s each on one H100.", "single points in r²SCAN, HSE06, DD-PBE0, HISS, with the search for lower states, in our DFT code, 2 runs (169 atoms): 42 to 48 s each on one H100."]}